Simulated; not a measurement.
{"formula": "Sc4Ir3Pt", "space_group": "P4/mmm", "property": "orbital make-up of the electronic states", "method": {"name": "r²SCAN, with Löwdin's projections of the states", "program": "our DFT code", "known_error": "In our tests on 61 crystals, our DFT code and VASP agreed within 0.05 eV on a centre and 1 point on a share nine times in ten, but another choice of orbitals often changes a share by 10 to 60% of itself, and typically moves a centre by 0.1 eV, or by 0.3 for an early metal's d and 0.7 for a metal's p."}, "notes": ["Our DFT code projects the states on free atoms' orbitals, made orthogonal by Löwdin's method, and our own script averages over energy, so counts and shares are approximate.", "A shell's centre is the mean energy of the middle 80% of its filled states, over all its element's atoms, and its marks are the means around their 10% and 90% points. Its count includes its share of the bonds, so a formally empty shell has one too.", "Energies are from the Fermi level, and states are counted down to −12 eV, or −17 for Sc 3d. A shell may have gaps between its marks, so its centre is a mean and needn't be a level. Weight in a distant band can pull a mark far out, and the centre too.", "Densities of states are of both spins, and are converged to about 5%, except beside narrow peaks and in dips. Those at the Fermi level are averaged over about 0.1 eV, so beside a steep edge they take in its tail.", "The rest of the states lies in shells that aren't named, such as most elements' outer s, or in no orbital, as between the atoms. Most metals' empty p shells aren't projected on, so their neighbours' counts and shares take in part of that weight.", "The d shell of Sc is wide enough to take in part of the neighbours' states, so its weight in the filled states and at the Fermi level can be too high.", "These states are calculated without spin–orbit coupling, which would split Ir 5d and Pt 5d."], "structure": {"cell": {"a": 3.175, "c": 13.378}, "sites": [["Sc", "2g", 0, 0, 0.1232], ["Sc", "2g", 0, 0, 0.3707], ["Ir", "1c", 0.5, 0.5, 0], ["Ir", "2h", 0.5, 0.5, 0.2483], ["Pt", "1d", 0.5, 0.5, 0.5]], "relaxed_in": "r²SCAN", "starting_structure": "a guess, made by putting other elements into another crystal's structure, and relaxing or resizing it with learned potentials"}, "values": {"filled_shells": {"Sc 3d": {"electrons_per_atom": 1.8, "centre_eV": -3.08, "lower_mark_eV": -5.0, "upper_mark_eV": -0.9}, "Ir 5d": {"electrons_per_atom": 8.1, "centre_eV": -3.1, "lower_mark_eV": -4.5, "upper_mark_eV": -1.8}, "Pt 5d": {"electrons_per_atom": 9.0, "centre_eV": -3.88, "lower_mark_eV": -5.1, "upper_mark_eV": -2.3}}, "states_at_the_fermi_level_per_eV_per_atom": 0.31, "mean_states_per_eV_per_atom_in_ranges_from_the_fermi_level": {"−1.5 to 0 eV": 0.35, "−0.3 to 0 eV": 0.28, "0 to 0.3 eV": 0.36, "0 to 1.5 eV": 0.71}, "shares_at_the_fermi_level_percent": {"Sc 3d": 33, "Ir 5d": 25, "Pt 5d": 10, "the rest": 32}, "states_at_the_fermi_level_per_eV_per_atom_of_its_element": {"Sc 3d": 0.21, "Ir 5d": 0.21, "Pt 5d": 0.25}}, "ground_state": {"method": "r²SCAN", "program": "our DFT code", "energy_above_hull_meV_per_atom": 9, "magnetic_order": "none"}, "notes_on_the_results": {"notes": ["Within 1.5 eV of the Fermi level the density of states, per eV and atom and averaged over about 0.1 eV, is highest (1.19) at the upper end of that range. Within 1.5 eV of the Fermi level it is lowest (0.26) at −0.65 eV."]}, "run_times": {"this_property": ["Our DFT code, r²SCAN single point with density of states (8 atoms, 363 k-points, 2,205-point k-mesh for the density of states): 13 s on 16 vCPUs (AMD EPYC)."]}}